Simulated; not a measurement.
{"material": "Pm-3m BaMoO₃(100) on P6₃/mmc LiO(10-12)", "family": "metals on semiconductors and insulators", "design": {"substrate": "LiO", "film": "BaMoO3", "fit": 1}, "method": "One abrupt interface between two stoichiometric slabs in vacuum, at 0 K, with the film strained to the substrate. Indices are on the axes of each space group's standard setting. Each crystal was relaxed beforehand in r²SCAN+rVV10 in VASP. The learned potential PET-MAD ranked its faces and endings, and with D3 chose the arrangement, and but for magnetic metals and some other magnets set the film's thinning and inner displacements and each slab's far face, which DFT holds as they are. r²SCAN+rVV10 in our DFT code (PAW, 480 eV, dipole correction) relaxed up to 6 Å on each side of the interface, and the same atoms of each slab alone, for up to three pairs of endings. The values are those of the pair with the highest work of separation less the cost of its two cuts, which is the potential's less what the bare slabs gain in DFT. Band edges are those of the unstrained bulk crystals in HSE06, plus any spin–orbit shift from r²SCAN in VASP, lined up by the atoms' potentials in each slab's middle, and followed to the interface along any field there.", "check_against_measurements": {"summary": "The barriers were compared with published measurements on 249 pairs, whatever face was measured and with a pair's two barriers related by its measured gap, and were 0.45 eV off for electrons and 0.53 for holes (root mean square), with the largest misses on wide gaps. Their differences between two substrates under one metal beat predicting none, though for electrons only narrowly without the gaps of over 5 eV, but those between two metals on one substrate didn't: they were 0.44 eV off against 0.38, though 70% of those measured at 0.2 eV or more had the right sign. The works were compared with those of 62 pairs, mostly from liquid drops on ceramics or glass and then raised by 28% (the median by which the solid metals' calculated surface energies exceed their liquids' measured surface tensions), and were 0.76 J/m² too high on average, most of all on nitrides, SiC and diamond, and their differences were worse than predicting none (1.04 against 0.54 J/m²). The dipole is unchecked. Where two metals' barriers were calculated to differ by 0.65 eV or more, the measured difference was typically a third of that, so a ranking of metals is the calculation's, and may not hold in real contacts. The 25 electron barriers that were calculated at 0.6 eV or less, with 1.5 eV or more for holes, were 0.5 eV too low on average. About a fifth of the library was added after this comparison: most of its magnets, ordered alloys and semimetals, every crystal of over 24 atoms, and those with Pr, Nd or a noble gas. Eleven electron barriers with those metals, seven of them Cr's, were then 0.77 eV off, or 0.43 without Cr on BN, which was 2.2 eV too low. Three more were stopped unfinished.", "properties": {"electron barrier": {"bar": "missed, with an error in a change of substrate of 0.63 eV, against a bar of 0.40 and 1.31 for predicting no change", "least_change_taken_as_resolved": "0.65 eV"}, "hole barrier": {"bar": "missed, with an error in a change of substrate of 0.80 eV, against a bar of 0.40 and 1.71 for predicting no change", "least_change_taken_as_resolved": "0.8 eV"}}, "failed": {"a barrier's change between two metals on one substrate": "an error of 0.44 eV, against a bar of 0.40 and 0.38 for predicting no change", "work of separation": "an error in a change of 1.04 J/m², against a bar of 0.45 and 0.54 for predicting no change"}}, "known_limit": "Against measurements of liquid metals on crystals with a gap, this method's works of separation did worse than predicting no change. They are those of ideal, clean faces, and can be many times the measured ones, above all on diamond, SiC and nitrides.", "warnings": ["Nothing tests how far the two crystals would react in time, or whether this interface could be grown. Other faces, endings or oxygen contents can give very different values."], "caution": "Some of these results are doubtful; see the notes after them.", "substrate": {"formula": "LiO", "space_group": "P6_3/mmc", "lattice_lengths_A": [3.1, 3.1, 7.562], "face": "(10-12)", "cells_in_the_ending": 1, "outer_planes_before_relaxing": "O, LiO at 0.6 Å, Li₂O at 0.8 Å, Li at 1.2 Å", "on_the_relaxed_bare_face": "each element's outermost atom lies at a depth of 0.0 Å for O and 0.2 Å for Li", "hse06_gap_eV": 4.36, "r2scan_rvv10_gap_without_spin_orbit_coupling_eV": 2.72, "spin_orbit_coupling_included": false, "bare_ionisation_energy_eV": 6.34, "bare_electron_affinity_eV": 1.98}, "film": {"formula": "BaMoO3", "space_group": "Pm-3m", "lattice_lengths_A": [4.03, 4.03, 4.03], "face": "(100)", "cells_in_the_ending": 1, "outer_planes_before_relaxing": "MoO₂, BaO at 2.0 Å", "on_the_relaxed_bare_face": "each element's outermost atom lies at a depth of 0.0 Å for O, 0.1 Å for Mo and 1.8 Å for Ba", "note": "The lattice lengths are the unstrained crystal's, and the bare levels the strained film's.", "bare_work_function_eV": 3.42}, "fit": "5 cells of BaMoO₃(100) on 3 of LiO(10-12), with [02-1] along [10-1-1], in 86.3 Å² and 267 atoms; the film is strained by +3.2% and +2.9% in the plane and −1.8% along its normal", "values": {"electron_barrier_eV": 2.37, "hole_barrier_eV": 1.99, "work_of_separation_J_per_m2": 3.52, "shortest_distance_across_A": 1.75, "interface_dipole_eV": -0.94}, "standard_errors": {}, "definitions": {"electron_barrier_eV": "The substrate's conduction edge less the Fermi level.", "hole_barrier_eV": "The Fermi level less the substrate's valence edge.", "work_of_separation_J_per_m2": "The energy to part the interface into two relaxed slabs, with the film still strained.", "shortest_distance_across_A": "The shortest distance between an atom of the substrate and one of the film.", "interface_dipole_eV": "How far joining raises the film's levels against the substrate's, from where a common vacuum level puts them."}, "search": ["the learned potential PET-MAD, with D3's dispersion, relaxed 32 placings of 4 pairs of endings, and has a work of separation of 3.56 J/m² for this one", "LiO ends, before relaxing and in one cell of its face, in O, LiO at 0.6 Å, Li₂O at 0.8 Å, Li at 1.2 Å", "BaMoO₃ ends, before relaxing and in one cell of its face, in MoO₂, BaO at 2.0 Å"], "other_endings": ["in the same DFT with LiO ending in LiO, Li at 0.4 Å, O at 1.2 Å, O at 1.7 Å (the cut goes through a plane of Li₂O₂, and leaves it partly filled, with LiO), which ranks 0.50 J/m² behind: electron barrier 3.56 eV, hole barrier 0.80 eV, dipole −1.08 eV and work of separation 3.05 J/m², with a bare ionisation energy of 5.30 eV for LiO and Mo–O nearest across (its joined cell's furthest atom, of O, moved 2.64 Å; less sure, for a field in a slab, a rearranged joined cell, a rearranged bare slab and the start of a reaction or of mixing)", "in the same DFT with BaMoO₃ ending in BaO, MoO₂ at 2.0 Å, which ranks 1.51 J/m² behind: electron barrier 2.87 eV, hole barrier 1.50 eV, dipole −3.91 eV and work of separation 2.05 J/m², with a bare work function of 0.93 eV for BaMoO₃ and O–Li nearest across (its joined cell's furthest atom, of O, moved 2.93 Å; less sure, for a field in a slab, a rearranged joined cell and the start of a reaction or of mixing)"], "bonding": "shortest distance across 1.75 Å (Mo–O, the film's atom first); contacts within 1.17 times their covalent radii and 0.7 Å of both atoms' shortest: Mo–O 7.0 per nm² at 1.75–2.22 Å, O–Li 2.3 per nm² at 1.96–2.10 Å", "structure": {"cell_A": [[0.0, 9.275, 0.0], [-9.301, 0.0, 0.0], [0.0, 0.0, 43.2]], "symbols": "O Li O Li Li O Li O O Li O Li Li O Li O O Li O Li Li O Li O O Li O Li Li O Li O O Li O Li Li O Li O O Li O Li Li O Li O O Li O Li Li O Li O O Li O Li Li O Li O O Li O Li Li O Li O O Li O Li Li O Li O O Li O Li Li O Li O O Li O Li Li O Li O O Li O Li Li O Li O O Li O Li Li O Li O O Li O Li Li O Li O O Li O Li Li O Li O O Li O Li Li O Li O O Li O Li Li O Li O O Li O Li Li O Li O O Li O Li Li O Li O O Li O Li Li O Li O O Li O Li Li O Li O O Li O Li Li O Li O O Li O Li Li O Li O Ba O Mo O O Ba O Mo O O Ba O Mo O O Ba O Mo O O Ba O Mo O O Ba O Mo O O Ba O Mo O O Ba O Mo O O Ba O Mo O O Ba O Mo O O Ba O Mo O O Ba O Mo O O Ba O Mo O O Ba O Mo O O Ba O Mo O O", "substrate_atoms": 192, "positions_from_the_learned_potential_A": [[-3.1, 1.16, 7.19], [-4.64, 5.27, 7.41], [-6.19, 6.24, 7.67], [-4.66, 7.88, 7.83], [-3.1, 2.79, 8.11], [-3.1, 9.12, 7.95], [-4.65, 0.95, 8.07], [-6.19, 4.9, 8.44], [-4.65, 2.67, 9.27], [-3.1, 6.64, 9.58], [-4.65, 7.76, 9.92], [-3.11, 9.22, 9.95], [-4.65, 4.55, 10.04], [-4.65, 1.39, 10.09], [-6.2, 2.48, 10.44], [-4.65, 6.49, 10.77], [-3.1, 4.19, 11.38], [-4.65, 8.2, 11.81], [-6.2, 0.07, 12.09], [-4.65, 1.5, 12.18], [-3.1, 6.14, 12.18], [-3.1, 2.93, 12.26], [-4.65, 4.08, 12.54], [-6.2, 8.09, 12.99], [-4.65, 5.74, 13.55], [-3.1, 0.48, 14.0], [-4.65, 1.62, 14.28], [-3.1, 3.06, 14.36], [-4.65, 7.69, 14.36], [-4.65, 4.49, 14.45], [-6.2, 5.63, 14.73], [-4.65, 0.37, 15.18], [-3.1, 7.3, 15.74], [-4.65, 2.03, 16.19], [-6.2, 3.18, 16.47], [-4.65, 4.61, 16.55], [-3.1, 9.25, 16.55], [-3.1, 6.04, 16.63], [-4.65, 7.19, 16.92], [-6.2, 1.92, 17.36], [-4.65, 8.85, 17.93], [-3.1, 3.59, 18.38], [-4.65, 4.73, 18.66], [-3.1, 6.17, 18.74], [-4.65, 1.53, 18.74], [-4.65, 7.6, 18.82], [-6.2, 8.74, 19.11], [-4.64, 3.47, 19.5], [-3.06, 1.11, 20.1], [-4.6, 5.13, 20.49], [-6.17, 6.29, 20.66], [-4.63, 7.8, 20.77], [-3.23, 3.05, 20.89], [-3.09, 9.16, 21.0], [-4.59, 1.09, 21.35], [-6.18, 5.05, 21.54], [-4.55, 2.74, 22.21], [-3.2, 6.8, 22.85], [-5.03, 7.38, 23.54], [-6.35, 8.96, 23.17], [-4.72, 4.45, 22.7], [-4.31, 1.01, 24.25], [-5.93, 2.43, 23.37], [-5.82, 4.75, 24.43], [-9.3, 1.16, 7.19], [-1.54, 5.27, 7.41], [-3.09, 6.24, 7.67], [-1.56, 7.88, 7.83], [-9.3, 2.79, 8.11], [-0.0, 9.12, 7.95], [-1.55, 0.95, 8.07], [-3.09, 4.9, 8.44], [-1.55, 2.67, 9.27], [-9.3, 6.64, 9.58], [-1.55, 7.76, 9.92], [-0.0, 9.22, 9.95], [-1.55, 4.55, 10.04], [-1.55, 1.39, 10.09], [-3.1, 2.48, 10.44], [-1.55, 6.49, 10.77], [-9.3, 4.19, 11.38], [-1.55, 8.2, 11.81], [-3.1, 0.07, 12.09], [-1.55, 1.5, 12.18], [-0.0, 6.14, 12.18], [-0.0, 2.93, 12.26], [-1.55, 4.08, 12.54], [-3.1, 8.09, 12.99], [-1.55, 5.74, 13.55], [-0.0, 0.48, 14.0], [-1.55, 1.62, 14.28], [-0.0, 3.06, 14.36], [-1.55, 7.69, 14.36], [-1.55, 4.49, 14.45], [-3.1, 5.63, 14.73], [-1.55, 0.37, 15.18], [-0.0, 7.3, 15.74], [-1.55, 2.03, 16.19], [-3.1, 3.18, 16.47], [-1.55, 4.61, 16.55], [-0.0, 9.25, 16.55], [-0.0, 6.04, 16.63], [-1.55, 7.19, 16.92], [-3.1, 1.92, 17.36], [-1.55, 8.85, 17.93], [-0.0, 3.59, 18.38], [-1.55, 4.73, 18.66], [-0.0, 6.17, 18.74], [-1.55, 1.53, 18.74], [-1.55, 7.6, 18.82], [-3.1, 8.74, 19.11], [-1.57, 3.49, 19.56], [-9.26, 1.1, 20.19], [-1.57, 5.11, 20.6], [-3.13, 6.38, 20.95], [-1.58, 7.72, 20.94], [-9.1, 3.0, 21.2], [-9.25, 9.11, 21.04], [-1.54, 1.01, 21.36], [-3.11, 5.14, 21.83], [-1.47, 2.59, 22.45], [-0.05, 6.59, 23.01], [-1.6, 7.86, 23.23], [-2.53, 0.03, 24.12], [-1.31, 4.39, 23.11], [-1.27, 1.37, 23.33], [-3.16, 2.22, 23.24], [-1.78, 6.69, 24.17], [-6.2, 1.16, 7.19], [-7.74, 5.27, 7.41], [-9.29, 6.24, 7.67], [-7.76, 7.88, 7.83], [-6.2, 2.79, 8.11], [-6.2, 9.12, 7.95], [-7.75, 0.95, 8.07], [-9.3, 4.9, 8.44], [-7.75, 2.67, 9.27], [-6.2, 6.64, 9.58], [-7.75, 7.76, 9.92], [-6.21, 9.22, 9.95], [-7.75, 4.55, 10.04], [-7.75, 1.39, 10.09], [-9.3, 2.48, 10.44], [-7.75, 6.49, 10.77], [-6.2, 4.19, 11.38], [-7.75, 8.2, 11.81], [-9.3, 0.07, 12.09], [-7.75, 1.5, 12.18], [-6.2, 6.14, 12.18], [-6.2, 2.93, 12.26], [-7.75, 4.08, 12.54], [-9.3, 8.09, 12.99], [-7.75, 5.74, 13.55], [-6.2, 0.48, 14.0], [-7.75, 1.62, 14.28], [-6.2, 3.06, 14.36], [-7.75, 7.69, 14.36], [-7.75, 4.49, 14.45], [-9.3, 5.63, 14.73], [-7.75, 0.37, 15.18], [-6.2, 7.3, 15.74], [-7.75, 2.03, 16.19], [-9.3, 3.18, 16.47], [-7.75, 4.61, 16.55], [-6.2, 9.25, 16.55], [-6.2, 6.04, 16.63], [-7.75, 7.19, 16.92], [-9.3, 1.92, 17.36], [-7.75, 8.85, 17.93], [-6.2, 3.59, 18.38], [-7.75, 4.73, 18.66], [-6.2, 6.17, 18.74], [-7.75, 1.53, 18.74], [-7.75, 7.6, 18.82], [-9.3, 8.74, 19.11], [-7.76, 3.47, 19.52], [-6.14, 1.05, 20.14], [-7.8, 5.08, 20.55], [-0.06, 6.24, 20.9], [-7.84, 7.66, 20.84], [-6.14, 3.04, 21.06], [-6.14, 9.14, 21.11], [-7.66, 1.11, 21.31], [-0.0, 5.04, 21.83], [-7.56, 2.59, 22.44], [-6.32, 6.63, 22.39], [-7.77, 7.64, 22.8], [-9.27, 9.02, 23.05], [-7.67, 4.42, 23.01], [-7.82, 0.26, 24.42], [-8.76, 2.1, 23.73], [-7.56, 6.51, 23.74], [-1.38, 0.53, 35.87], [-7.89, 8.87, 36.01], [-7.9, 8.87, 34.06], [-8.82, 1.45, 34.07], [-0.45, 7.95, 34.07], [-1.39, 0.52, 32.03], [-7.89, 8.87, 32.06], [-7.9, 8.91, 30.08], [-8.83, 1.49, 30.08], [-0.44, 7.94, 30.08], [-1.44, 0.51, 28.11], [-7.94, 8.92, 28.1], [-8.02, 8.99, 26.09], [-9.03, 1.6, 26.31], [-0.4, 7.98, 26.17], [-6.96, 2.38, 35.87], [-4.17, 1.45, 36.01], [-4.17, 1.45, 34.06], [-5.1, 3.31, 34.07], [-6.03, 0.53, 34.07], [-6.97, 2.38, 32.03], [-4.17, 1.45, 32.06], [-4.16, 1.44, 30.08], [-5.11, 3.29, 30.08], [-6.04, 0.54, 30.08], [-6.96, 2.4, 28.02], [-4.1, 1.3, 28.13], [-4.35, 1.22, 26.02], [-4.96, 2.88, 26.21], [-5.98, 0.42, 26.35], [-8.82, 6.09, 35.87], [-6.03, 5.16, 36.01], [-6.03, 5.16, 34.06], [-6.96, 7.02, 34.07], [-7.89, 4.24, 34.07], [-8.83, 6.09, 32.03], [-6.03, 5.16, 32.06], [-6.05, 5.15, 30.07], [-6.96, 7.02, 30.09], [-7.91, 4.24, 30.12], [-8.75, 6.11, 28.03], [-6.11, 5.12, 28.22], [-5.72, 6.42, 24.92], [-6.91, 7.21, 26.16], [-9.2, 3.79, 24.68], [-5.1, 7.95, 35.87], [-2.31, 7.01, 36.01], [-2.31, 7.02, 34.06], [-3.24, 8.87, 34.07], [-4.17, 6.09, 34.07], [-5.11, 7.94, 32.03], [-2.31, 7.02, 32.06], [-2.29, 6.99, 30.07], [-3.24, 8.86, 30.13], [-4.19, 6.06, 30.08], [-5.1, 7.88, 28.13], [-2.29, 7.04, 28.1], [-2.12, 7.05, 26.13], [-3.07, 8.89, 26.11], [-4.14, 6.42, 25.96], [-3.24, 4.24, 35.87], [-0.45, 3.3, 36.01], [-0.45, 3.31, 34.06], [-1.38, 5.16, 34.07], [-2.31, 2.38, 34.07], [-3.25, 4.23, 32.03], [-0.45, 3.31, 32.06], [-0.46, 3.34, 30.09], [-1.37, 5.16, 30.08], [-2.31, 2.4, 30.05], [-3.48, 4.27, 27.9], [-0.34, 3.47, 28.02], [-0.74, 3.25, 26.14], [-1.5, 5.11, 26.27], [-2.36, 2.41, 26.07]], "relaxed_positions_A": [[-3.1, 1.16, 7.19], [-4.64, 5.27, 7.41], [-6.19, 6.24, 7.67], [-4.66, 7.88, 7.83], [-3.1, 2.79, 8.11], [-3.1, 9.12, 7.95], [-4.65, 0.95, 8.07], [-6.19, 4.9, 8.44], [-4.65, 2.67, 9.27], [-3.1, 6.64, 9.58], [-4.65, 7.76, 9.92], [-3.11, 9.22, 9.95], [-4.65, 4.55, 10.04], [-4.65, 1.39, 10.09], [-6.2, 2.48, 10.44], [-4.65, 6.49, 10.77], [-3.1, 4.19, 11.38], [-4.65, 8.2, 11.81], [-6.2, 0.07, 12.09], [-4.65, 1.5, 12.18], [-3.1, 6.14, 12.18], [-3.1, 2.93, 12.26], [-4.65, 4.08, 12.54], [-6.2, 8.09, 12.99], [-4.65, 5.74, 13.55], [-3.1, 0.48, 14.0], [-4.65, 1.62, 14.28], [-3.1, 3.06, 14.36], [-4.65, 7.69, 14.36], [-4.65, 4.49, 14.45], [-6.2, 5.63, 14.73], [-4.65, 0.37, 15.18], [-3.1, 7.3, 15.74], [-4.65, 2.03, 16.19], [-6.2, 3.18, 16.47], [-4.65, 4.61, 16.55], [-3.1, 9.25, 16.55], [-3.1, 6.04, 16.63], [-4.65, 7.19, 16.92], [-6.2, 1.92, 17.36], [-4.65, 8.85, 17.93], [-3.1, 3.59, 18.38], [-4.65, 4.73, 18.66], [-3.1, 6.17, 18.74], [-4.65, 1.53, 18.74], [-4.65, 7.6, 18.82], [-6.2, 8.74, 19.11], [-4.64, 3.47, 19.51], [-3.07, 1.1, 20.12], [-4.6, 5.13, 20.51], [-6.16, 6.28, 20.68], [-4.63, 7.77, 20.78], [-3.23, 3.04, 20.93], [-3.09, 9.14, 21.01], [-4.6, 1.07, 21.35], [-6.18, 5.03, 21.55], [-4.58, 2.69, 22.26], [-3.19, 6.81, 22.9], [-5.05, 7.34, 23.59], [-6.36, 8.92, 23.19], [-4.73, 4.41, 22.73], [-4.18, 1.03, 24.38], [-5.99, 2.43, 23.41], [-5.91, 4.71, 24.47], [-9.3, 1.16, 7.19], [-1.54, 5.27, 7.41], [-3.09, 6.24, 7.67], [-1.56, 7.88, 7.83], [-9.3, 2.79, 8.11], [-0.0, 9.12, 7.95], [-1.55, 0.95, 8.07], [-3.09, 4.9, 8.44], [-1.55, 2.67, 9.27], [-9.3, 6.64, 9.58], [-1.55, 7.76, 9.92], [-0.0, 9.22, 9.95], [-1.55, 4.55, 10.04], [-1.55, 1.39, 10.09], [-3.1, 2.48, 10.44], [-1.55, 6.49, 10.77], [-9.3, 4.19, 11.38], [-1.55, 8.2, 11.81], [-3.1, 0.07, 12.09], [-1.55, 1.5, 12.18], [0.0, 6.14, 12.18], [0.0, 2.93, 12.26], [-1.55, 4.08, 12.54], [-3.1, 8.09, 12.99], [-1.55, 5.74, 13.55], [0.0, 0.48, 14.0], [-1.55, 1.62, 14.28], [0.0, 3.06, 14.36], [-1.55, 7.69, 14.36], [-1.55, 4.49, 14.45], [-3.1, 5.63, 14.73], [-1.55, 0.37, 15.18], [0.0, 7.3, 15.74], [-1.55, 2.03, 16.19], [-3.1, 3.18, 16.47], [-1.55, 4.61, 16.55], [0.0, 9.25, 16.55], [0.0, 6.04, 16.63], [-1.55, 7.19, 16.92], [-3.1, 1.92, 17.36], [-1.55, 8.85, 17.93], [0.0, 3.59, 18.38], [-1.55, 4.73, 18.66], [0.0, 6.17, 18.74], [-1.55, 1.53, 18.74], [-1.55, 7.6, 18.82], [-3.1, 8.74, 19.11], [-1.57, 3.49, 19.56], [-9.27, 1.09, 20.2], [-1.58, 5.09, 20.62], [-3.13, 6.36, 21.0], [-1.57, 7.71, 20.95], [-9.13, 3.01, 21.2], [-9.25, 9.11, 21.06], [-1.54, 0.99, 21.39], [-3.11, 5.11, 21.88], [-1.49, 2.59, 22.49], [-0.06, 6.58, 22.98], [-1.59, 7.85, 23.33], [-2.49, 0.05, 24.21], [-1.37, 4.42, 23.14], [-1.27, 1.36, 23.34], [-3.16, 2.2, 23.28], [-1.76, 6.62, 24.19], [-6.2, 1.16, 7.19], [-7.74, 5.27, 7.41], [-9.29, 6.24, 7.67], [-7.76, 7.88, 7.83], [-6.2, 2.79, 8.11], [-6.2, 9.12, 7.95], [-7.75, 0.95, 8.07], [-9.3, 4.9, 8.44], [-7.75, 2.67, 9.27], [-6.2, 6.64, 9.58], [-7.75, 7.76, 9.92], [-6.21, 9.22, 9.95], [-7.75, 4.55, 10.04], [-7.75, 1.39, 10.09], [-9.3, 2.48, 10.44], [-7.75, 6.49, 10.77], [-6.2, 4.19, 11.38], [-7.75, 8.2, 11.81], [-9.3, 0.07, 12.09], [-7.75, 1.5, 12.18], [-6.2, 6.14, 12.18], [-6.2, 2.93, 12.26], [-7.75, 4.08, 12.54], [-9.3, 8.09, 12.99], [-7.75, 5.74, 13.55], [-6.2, 0.48, 14.0], [-7.75, 1.62, 14.28], [-6.2, 3.06, 14.36], [-7.75, 7.69, 14.36], [-7.75, 4.49, 14.45], [-9.3, 5.63, 14.73], [-7.75, 0.37, 15.18], [-6.2, 7.3, 15.74], [-7.75, 2.03, 16.19], [-9.3, 3.18, 16.47], [-7.75, 4.61, 16.55], [-6.2, 9.25, 16.55], [-6.2, 6.04, 16.63], [-7.75, 7.19, 16.92], [-9.3, 1.92, 17.36], [-7.75, 8.85, 17.93], [-6.2, 3.59, 18.38], [-7.75, 4.73, 18.66], [-6.2, 6.17, 18.74], [-7.75, 1.53, 18.74], [-7.75, 7.6, 18.82], [-9.3, 8.74, 19.11], [-7.76, 3.47, 19.52], [-6.15, 1.05, 20.17], [-7.8, 5.07, 20.56], [-0.07, 6.23, 20.93], [-7.83, 7.67, 20.86], [-6.16, 3.03, 21.06], [-6.16, 9.13, 21.12], [-7.68, 1.1, 21.32], [-0.02, 5.02, 21.84], [-7.59, 2.6, 22.44], [-6.33, 6.59, 22.42], [-7.77, 7.62, 22.83], [-9.25, 9.0, 23.09], [-7.72, 4.4, 23.07], [-7.77, 0.26, 24.43], [-8.79, 2.1, 23.73], [-7.59, 6.49, 23.77], [-1.36, 0.53, 35.89], [-7.87, 8.87, 36.03], [-7.88, 8.88, 34.08], [-8.8, 1.45, 34.08], [-0.43, 7.95, 34.09], [-1.37, 0.53, 32.05], [-7.87, 8.88, 32.08], [-7.87, 8.9, 30.12], [-8.81, 1.48, 30.11], [-0.4, 7.95, 30.11], [-1.42, 0.5, 28.13], [-7.91, 8.91, 28.12], [-8.01, 9.05, 26.12], [-9.0, 1.54, 26.36], [-0.36, 8.0, 26.2], [-6.94, 2.38, 35.89], [-4.15, 1.45, 36.03], [-4.16, 1.46, 34.08], [-5.08, 3.31, 34.08], [-6.01, 0.53, 34.09], [-6.95, 2.38, 32.05], [-4.15, 1.46, 32.08], [-4.13, 1.43, 30.12], [-5.1, 3.29, 30.09], [-6.03, 0.53, 30.1], [-6.97, 2.44, 28.07], [-4.06, 1.28, 28.12], [-4.35, 1.31, 26.13], [-5.04, 2.95, 26.26], [-6.02, 0.51, 26.41], [-8.8, 6.09, 35.89], [-6.01, 5.16, 36.03], [-6.02, 5.17, 34.08], [-6.94, 7.02, 34.08], [-7.88, 4.24, 34.09], [-8.81, 6.09, 32.05], [-6.01, 5.17, 32.08], [-6.04, 5.15, 30.1], [-6.95, 7.03, 30.12], [-7.89, 4.25, 30.14], [-8.7, 6.14, 28.03], [-6.1, 5.15, 28.23], [-5.72, 6.37, 24.97], [-6.87, 7.23, 26.17], [-9.19, 3.75, 24.72], [-5.08, 7.95, 35.89], [-2.29, 7.02, 36.03], [-2.29, 7.02, 34.08], [-3.22, 8.87, 34.08], [-4.15, 6.09, 34.09], [-5.09, 7.95, 32.05], [-2.29, 7.02, 32.08], [-2.27, 6.99, 30.1], [-3.21, 8.85, 30.14], [-4.16, 6.06, 30.11], [-5.09, 7.88, 28.14], [-2.26, 7.03, 28.13], [-2.14, 7.05, 26.15], [-3.06, 8.74, 26.14], [-4.13, 6.33, 25.95], [-3.22, 4.24, 35.89], [-0.43, 3.31, 36.03], [-0.43, 3.31, 34.08], [-1.36, 5.16, 34.08], [-2.29, 2.38, 34.09], [-3.23, 4.24, 32.05], [-0.43, 3.31, 32.08], [-0.43, 3.35, 30.12], [-1.35, 5.17, 30.11], [-2.29, 2.4, 30.08], [-3.49, 4.3, 27.95], [-0.33, 3.46, 28.05], [-0.74, 3.26, 26.19], [-1.52, 5.11, 26.3], [-2.37, 2.37, 26.19]], "largest_force_eV_per_A": 0.034}, "notes_on_the_results": {"warnings": ["The joined cell has rearranged, moving an atom of O in LiO by 2.3 Å and an atom of O in BaMoO₃ by 2.0 Å, and another search could end elsewhere.", "The crystals have begun to react or mix, and the values include that. These atoms have lost at least half of their shortest bonds to their own crystal, and are bonded to the other: 4 O of LiO (from O to Mo), 1 Mo of BaMoO₃ (from O to O) and 1 O of BaMoO₃ (from Mo to Li)."]}, "run_times": ["structure search with the learned potential PET-MAD and D3 (267 atoms): 1,060 s on 16 vCPUs (AMD EPYC).", "r²SCAN+rVV10 potentials and edges of a bulk crystal in our DFT code (8 atoms): 4 s on 16 vCPUs (AMD EPYC).", "HSE06 band edges of a bulk crystal in our DFT code (8 atoms): 3 s on 16 vCPUs (AMD EPYC).", "r²SCAN+rVV10 relaxation of a slab in our DFT code, 8 runs (75 to 267 atoms): 38 to 2,400 s each on 16 vCPUs (AMD EPYC, Intel Xeon).", "r²SCAN+rVV10 single point of a slab in our DFT code, 3 runs (267 atoms): 241 to 348 s each on 60 vCPUs (Intel Xeon).", "r²SCAN+rVV10 single point of a slab in our DFT code, 4 runs (75 to 192 atoms): 57 to 180 s each on 16 vCPUs (AMD EPYC, Intel Xeon)."]}